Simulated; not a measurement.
{"material": "Pn-3m Cu₂O(110) on I-42m Cu₂CdSnTe₄(001)", "family": "junctions of semiconductors and insulators", "design": {"substrate": "Cu2CdSnTe4", "film": "Cu2O", "fit": 1}, "method": "One abrupt interface between two stoichiometric slabs in vacuum, at 0 K, with the film strained to the substrate. Indices are on the axes of each space group's standard setting. Each crystal was relaxed beforehand in r²SCAN+rVV10 in VASP. The learned potential PET-MAD ranked its faces and endings, and with D3 chose the arrangement, and but for magnetic metals and some other magnets set the film's thinning and inner displacements and each slab's far face, which DFT holds as they are. r²SCAN+rVV10 in our DFT code (PAW, 480 eV, dipole correction) relaxed up to 6 Å on each side of the interface, and the same atoms of each slab alone, for up to three pairs of endings. The values are those of the pair with the highest work of separation less the cost of its two cuts, which is the potential's less what the bare slabs gain in DFT. That pair's bare film is then compared, by its shape, with a table, made once beforehand, of the substrates that this library's calculations relaxed for the same cut of its face. Here the most like of them lies clearly above the lowest in a cell that tiles this one, of those with no more paired anions. So the film is also started from that lowest slab, strained to fit, and relaxed and run in the same way as the search's. It ends 0.24 J/m² lower, so the work of separation, the film's bare levels and the dipole are that film's. The field that carries the film's band edges to the interface in the joined cell is still fitted with the search's own film. Band edges are those of the unstrained bulk crystals in HSE06, plus any spin–orbit shift, lined up by the atoms' potentials in each slab's middle, and followed to the interface along any field there. The spin–orbit shifts of Cu₂CdSnTe₄ are HSE06's own, on that build. They're how far the whole zone's edges move, against the mean potential, when the coupling is turned on. The spin–orbit shifts of Cu₂O are from r²SCAN in VASP.", "check_against_measurements": {"summary": "The valence offsets were compared with published measurements on 103 pairs, whatever face was measured, and the conduction offsets on 40, many of them derived from measured gaps. They were 0.91 and 0.93 eV off (root mean square). Half of the valence offsets were within 0.38 eV, but 19 missed by over 1 eV, and the worst by 3.9 eV. Sorted afterwards, those with a face that is said to be made neutral by a partly filled plane, or with a warning of a field, did no better than predicting no change, and those with a gap of over 6 eV were about 1.2 eV off. The work and the dipole are unchecked. About a fifth of the library was added after this comparison: most of its magnets, ordered alloys and semimetals, every crystal of over 24 atoms, and those with Pr, Nd or a noble gas.", "properties": {"valence offset": {"bar": "missed, with a mean error in a change of 0.92 eV, against a bar of 0.35 and 1.76 for predicting no change", "least_change_taken_as_resolved": "0.95 eV"}, "conduction offset": {"bar": "missed, with a mean error in a change of 0.70 eV, against a bar of 0.35 and 1.42 for predicting no change", "least_change_taken_as_resolved": "0.95 eV"}}}, "known_limit": "Our DFT code often warns that a k-mesh, which is shifted off Γ, lacks the crystal's symmetry. For 107 bulk crystals with that warning, the HSE06 gaps were within 0.1 eV of VASP's. Its effect on the slabs is untested.", "warnings": ["Nothing tests how far the two crystals would react in time, or whether this interface could be grown. Other faces, endings or oxygen contents can give very different values."], "caution": "Some of these results are doubtful; see the notes after them.", "substrate": {"formula": "Cu2CdSnTe4", "space_group": "I-42m", "lattice_lengths_A": [6.214, 6.214, 12.35], "face": "(001)", "cells_in_the_ending": 1, "outer_planes_before_relaxing": "Cu, Te₂ at 1.3 Å (the cut goes through a plane of Cu₂, and leaves it partly filled, with Cu)", "on_the_relaxed_bare_face": "each element's outermost atom lies at a depth of 0.0 Å for Te, 0.0 Å for Cu, 1.7 Å for Cd and 1.8 Å for Sn", "hse06_gap_eV": 0.45, "r2scan_rvv10_gap_without_spin_orbit_coupling_eV": 0.17, "spin_orbit_coupling_included": true, "bare_ionisation_energy_eV": 4.8, "bare_electron_affinity_eV": 4.36}, "film": {"formula": "Cu2O", "space_group": "Pn-3m", "lattice_lengths_A": [4.24, 4.24, 4.24], "face": "(110)", "cells_in_the_ending": 1, "outer_planes_before_relaxing": "Cu, Cu₂O₂ at 1.5 Å, Cu₂ at 3.0 Å (the cut goes through a plane of Cu₂, and leaves it partly filled, with Cu)", "on_the_relaxed_bare_face": "each element's outermost atom lies at a depth of 0.0 Å for Cu and 0.3 Å for O", "note": "The lattice lengths are the unstrained crystal's, and the bare levels the strained film's.", "hse06_gap_eV": 1.95, "r2scan_rvv10_gap_without_spin_orbit_coupling_eV": 0.79, "spin_orbit_coupling_included": true, "bare_ionisation_energy_eV": 5.39, "bare_electron_affinity_eV": 3.44}, "fit": "3 cells of Cu₂O(110) on 2 of Cu₂CdSnTe₄(001), with [1-10] along [100], in 77.2 Å² and 208 atoms; the film is strained by +3.6% and −2.3% in the plane and −1.2% along its normal", "values": {"valence_offset_eV": -0.29, "conduction_offset_eV": 1.22, "work_of_separation_J_per_m2": 0.95, "shortest_distance_across_A": 1.95, "interface_dipole_eV": 0.3, "alignment": "straddling (type I), with the lower conduction edge in Cu₂CdSnTe₄ and the higher valence edge in Cu₂CdSnTe₄"}, "standard_errors": {"valence_offset_eV": 0.2, "conduction_offset_eV": 0.2, "interface_dipole_eV": 0.2}, "definitions": {"valence_offset_eV": "The film's valence edge less the substrate's.", "conduction_offset_eV": "The film's conduction edge less the substrate's.", "work_of_separation_J_per_m2": "The energy to part the interface into two relaxed slabs, with the film still strained.", "shortest_distance_across_A": "The shortest distance between an atom of the substrate and one of the film.", "interface_dipole_eV": "How far joining raises the film's levels against the substrate's, from where a common vacuum level puts them.", "standard_errors": "Rough allowances for tied endings, a field in a slab, charge in r²SCAN's bands or a semimetal's gap on the k-mesh. They aren't statistical, and leave out the method's own error."}, "search": ["the learned potential PET-MAD, with D3's dispersion, relaxed 32 placings, and has a work of separation of 1.29 J/m² for this one, against its own bare slabs", "Cu₂CdSnTe₄ ends, before relaxing and in one cell of its face, in Cu, Te₂ at 1.3 Å (the cut goes through a plane of Cu₂, and leaves it partly filled, with Cu)", "Cu₂O ends, before relaxing and in one cell of its face, in Cu, Cu₂O₂ at 1.5 Å, Cu₂ at 3.0 Å (the cut goes through a plane of Cu₂, and leaves it partly filled, with Cu)"], "other_endings": [], "bonding": "shortest distance across 1.95 Å (O–Cu, the film's atom first); contacts within 1.17 times their covalent radii and 0.7 Å of both atoms' shortest: O–Cu 2.6 per nm² at 1.95–1.98 Å, Cu–Te 7.8 per nm² at 2.51–2.85 Å, Cu–Cu 2.6 per nm² at 2.62–2.65 Å", "structure": {"cell_A": [[6.214, 0.0, 0.0], [0.0, 12.427, 0.0], [0.0, 0.0, 60.48]], "symbols": "Cu Te Te Cd Sn Te Te Cu Cu Te Te Cd Sn Te Te Cu Cu Te Te Cd Sn Te Te Cu Cu Te Te Cd Sn Te Te Cu Cu Te Te Cd Sn Te Te Cu Cu Te Te Cd Sn Te Te Cu Cu Te Te Cd Sn Te Te Cu Cu Te Te Cd Sn Te Te Cu Cu Cu Cu O O Cu Cu Cu Cu O O Cu Cu Cu Cu O O Cu Cu Cu Cu O O Cu Cu Cu Cu O O Cu Cu Cu Cu O O Cu Cu Cu Cu O O Cu Cu Cu Cu O O Cu Cu Cu Cu O O Cu Cu Cu Cu O O Cu Cu Cu Cu O O Cu Cu Cu Cu O O Cu Cu Cu Cu O O Cu Cu Cu Cu O O Cu Cu Cu Cu O O Cu Cu Cu Cu O O Cu Cu Cu Cu O O Cu Cu Cu Cu O O Cu Cu Cu Cu O O Cu Cu Cu Cu O O Cu Cu Cu Cu O O Cu Cu Cu Cu O O Cu Cu Cu Cu O O Cu Cu Cu Cu O O Cu", "substrate_atoms": 64, "positions_from_the_learned_potential_A": [[3.11, 0.03, 7.09], [4.88, 1.68, 7.09], [1.37, 4.56, 7.09], [3.1, 3.1, 8.8], [6.21, 12.42, 8.87], [1.55, 1.54, 10.6], [4.66, 4.67, 10.6], [0.0, 3.11, 11.93], [3.11, 0.0, 11.93], [1.57, 4.65, 13.26], [4.65, 1.57, 13.26], [0.0, 0.0, 15.02], [3.11, 3.11, 15.02], [4.65, 4.65, 16.77], [1.57, 1.57, 16.77], [3.11, 0.0, 18.11], [0.0, 3.11, 18.11], [4.67, 1.54, 19.44], [1.54, 4.67, 19.44], [3.11, 3.11, 21.19], [0.0, 0.0, 21.19], [1.54, 1.54, 22.95], [4.67, 4.67, 22.95], [0.0, 3.11, 24.28], [3.11, 0.0, 24.28], [1.54, 4.68, 25.63], [4.63, 1.58, 25.61], [0.16, 0.16, 27.28], [3.13, 3.17, 27.35], [4.62, 4.73, 29.12], [1.64, 1.59, 29.14], [6.08, 3.03, 30.2], [3.11, 6.24, 7.09], [4.88, 7.89, 7.09], [1.37, 10.78, 7.09], [3.1, 9.31, 8.8], [6.21, 6.21, 8.87], [1.55, 7.75, 10.6], [4.66, 10.88, 10.6], [0.0, 9.32, 11.93], [3.11, 6.21, 11.93], [1.57, 10.86, 13.26], [4.65, 7.78, 13.26], [0.0, 6.21, 15.02], [3.11, 9.32, 15.02], [4.65, 10.86, 16.77], [1.57, 7.78, 16.77], [3.11, 6.21, 18.11], [0.0, 9.32, 18.11], [4.67, 7.75, 19.44], [1.54, 10.89, 19.44], [3.11, 9.32, 21.19], [0.0, 6.21, 21.19], [1.54, 7.75, 22.95], [4.67, 10.89, 22.95], [0.0, 9.32, 24.28], [3.11, 6.21, 24.28], [1.58, 10.84, 25.62], [4.67, 7.76, 25.61], [0.02, 6.26, 27.41], [3.03, 9.19, 27.36], [4.75, 10.78, 28.95], [1.52, 7.75, 29.33], [0.15, 9.46, 30.66], [6.17, 6.55, 53.39], [1.61, 8.05, 52.6], [4.52, 8.05, 52.6], [6.17, 4.72, 52.88], [3.06, 6.98, 52.7], [3.07, 5.83, 51.29], [6.18, 5.55, 51.16], [4.64, 7.83, 49.81], [1.51, 7.83, 49.81], [3.07, 4.67, 49.84], [6.18, 6.81, 49.79], [6.19, 5.71, 48.34], [3.08, 5.71, 48.34], [1.52, 7.78, 46.86], [4.63, 7.79, 46.86], [6.18, 4.63, 46.86], [3.08, 6.8, 46.86], [3.08, 5.71, 45.38], [6.19, 5.71, 45.38], [4.63, 7.78, 43.89], [1.52, 7.79, 43.89], [3.08, 4.63, 43.89], [6.18, 6.8, 43.89], [6.19, 5.71, 42.41], [3.08, 5.71, 42.41], [1.52, 7.78, 40.93], [4.63, 7.79, 40.93], [6.18, 4.63, 40.93], [3.08, 6.8, 40.93], [3.08, 5.71, 39.45], [6.19, 5.71, 39.45], [4.63, 7.78, 37.97], [1.52, 7.79, 37.97], [3.08, 4.63, 37.97], [6.18, 6.8, 37.97], [6.19, 5.71, 36.49], [3.08, 5.71, 36.49], [1.51, 7.78, 35.04], [4.62, 7.78, 35.02], [6.12, 4.64, 35.02], [3.06, 6.8, 35.02], [2.99, 5.71, 33.53], [6.09, 5.68, 33.5], [4.6, 7.66, 32.15], [1.42, 7.67, 32.19], [2.91, 4.67, 32.04], [6.1, 6.66, 31.98], [2.85, 6.02, 30.63], [6.17, 10.69, 53.39], [1.61, 12.19, 52.6], [4.52, 12.19, 52.6], [6.17, 8.86, 52.88], [3.06, 11.12, 52.7], [3.07, 9.98, 51.29], [6.18, 9.7, 51.16], [4.64, 11.98, 49.81], [1.51, 11.97, 49.81], [3.07, 8.82, 49.84], [6.18, 10.95, 49.79], [6.19, 9.86, 48.34], [3.08, 9.86, 48.34], [1.52, 11.93, 46.86], [4.63, 11.93, 46.86], [6.18, 8.77, 46.86], [3.08, 10.94, 46.86], [3.08, 9.86, 45.38], [6.19, 9.86, 45.38], [4.63, 11.93, 43.89], [1.52, 11.93, 43.89], [3.08, 8.77, 43.89], [6.18, 10.94, 43.89], [6.19, 9.86, 42.41], [3.08, 9.86, 42.41], [1.52, 11.93, 40.93], [4.63, 11.93, 40.93], [6.18, 8.77, 40.93], [3.08, 10.94, 40.93], [3.08, 9.86, 39.45], [6.19, 9.86, 39.45], [4.63, 11.93, 37.97], [1.52, 11.93, 37.97], [3.08, 8.77, 37.97], [6.18, 10.94, 37.97], [6.19, 9.86, 36.49], [3.08, 9.86, 36.49], [1.61, 11.96, 35.03], [4.73, 11.92, 35.04], [6.17, 8.77, 35.02], [3.16, 10.97, 35.05], [3.09, 9.78, 33.66], [0.11, 9.83, 33.52], [4.9, 11.89, 32.31], [1.8, 11.82, 32.25], [3.04, 8.64, 32.24], [0.23, 10.89, 32.03], [3.63, 9.97, 31.03], [6.17, 2.41, 53.39], [1.61, 3.9, 52.6], [4.52, 3.9, 52.6], [6.17, 0.58, 52.88], [3.06, 2.84, 52.7], [3.07, 1.69, 51.29], [6.18, 1.41, 51.16], [4.64, 3.69, 49.81], [1.51, 3.69, 49.81], [3.07, 0.53, 49.84], [6.18, 2.67, 49.79], [6.19, 1.57, 48.34], [3.08, 1.57, 48.34], [1.52, 3.64, 46.86], [4.63, 3.64, 46.86], [6.18, 0.49, 46.86], [3.08, 2.65, 46.86], [3.08, 1.57, 45.38], [6.19, 1.57, 45.38], [4.63, 3.64, 43.89], [1.52, 3.64, 43.89], [3.08, 0.49, 43.89], [6.18, 2.65, 43.89], [6.19, 1.57, 42.41], [3.08, 1.57, 42.41], [1.52, 3.64, 40.93], [4.63, 3.64, 40.93], [6.18, 0.49, 40.93], [3.08, 2.65, 40.93], [3.08, 1.57, 39.45], [6.19, 1.57, 39.45], [4.63, 3.64, 37.97], [1.52, 3.64, 37.97], [3.08, 0.49, 37.97], [6.18, 2.65, 37.97], [6.19, 1.57, 36.49], [3.08, 1.57, 36.49], [1.45, 3.65, 35.03], [4.56, 3.67, 35.04], [0.05, 0.49, 35.02], [3.01, 2.67, 35.03], [3.14, 1.61, 33.53], [6.17, 1.57, 33.53], [4.46, 3.68, 32.33], [1.37, 3.71, 32.29], [3.33, 0.44, 32.15], [6.03, 2.72, 32.14], [3.29, 12.38, 30.22]], "relaxed_positions_A": [[3.11, 0.03, 7.09], [4.88, 1.68, 7.09], [1.37, 4.56, 7.09], [3.1, 3.1, 8.8], [6.21, 12.42, 8.87], [1.55, 1.54, 10.6], [4.66, 4.67, 10.6], [0.0, 3.11, 11.93], [3.11, 0.0, 11.93], [1.57, 4.65, 13.26], [4.65, 1.57, 13.26], [0.0, 0.0, 15.02], [3.11, 3.11, 15.02], [4.65, 4.65, 16.77], [1.57, 1.57, 16.77], [3.11, 0.0, 18.11], [0.0, 3.11, 18.11], [4.67, 1.54, 19.44], [1.54, 4.67, 19.44], [3.11, 3.11, 21.19], [0.0, 0.0, 21.19], [1.54, 1.54, 22.95], [4.67, 4.67, 22.95], [0.0, 3.11, 24.28], [3.11, 0.0, 24.28], [1.55, 4.67, 25.63], [4.64, 1.58, 25.61], [0.15, 0.15, 27.29], [3.15, 3.18, 27.37], [4.65, 4.73, 29.15], [1.66, 1.56, 29.14], [6.13, 3.01, 30.2], [3.11, 6.24, 7.09], [4.88, 7.89, 7.09], [1.37, 10.78, 7.09], [3.1, 9.31, 8.8], [6.21, 6.21, 8.87], [1.55, 7.75, 10.6], [4.66, 10.88, 10.6], [0.0, 9.32, 11.93], [3.11, 6.21, 11.93], [1.57, 10.86, 13.26], [4.65, 7.78, 13.26], [0.0, 6.21, 15.02], [3.11, 9.32, 15.02], [4.65, 10.86, 16.77], [1.57, 7.78, 16.77], [3.11, 6.21, 18.11], [0.0, 9.32, 18.11], [4.67, 7.75, 19.44], [1.54, 10.89, 19.44], [3.11, 9.32, 21.19], [0.0, 6.21, 21.19], [1.54, 7.75, 22.95], [4.67, 10.89, 22.95], [0.0, 9.32, 24.28], [3.11, 6.21, 24.28], [1.57, 10.84, 25.6], [4.68, 7.75, 25.6], [0.04, 6.27, 27.43], [3.02, 9.18, 27.35], [4.76, 10.74, 28.95], [1.53, 7.76, 29.36], [0.1, 9.43, 30.71], [6.17, 6.56, 53.4], [1.61, 8.05, 52.61], [4.51, 8.05, 52.61], [6.17, 4.73, 52.88], [3.06, 6.99, 52.7], [3.07, 5.84, 51.3], [6.18, 5.56, 51.17], [4.64, 7.84, 49.82], [1.51, 7.84, 49.82], [3.07, 4.68, 49.84], [6.18, 6.82, 49.8], [6.18, 5.72, 48.35], [3.08, 5.72, 48.35], [1.52, 7.79, 46.87], [4.63, 7.79, 46.87], [6.18, 4.64, 46.87], [3.07, 6.8, 46.87], [3.08, 5.72, 45.38], [6.18, 5.72, 45.38], [4.63, 7.79, 43.9], [1.52, 7.79, 43.9], [3.07, 4.64, 43.9], [6.18, 6.8, 43.9], [6.18, 5.72, 42.42], [3.08, 5.72, 42.42], [1.52, 7.79, 40.94], [4.63, 7.79, 40.94], [6.18, 4.64, 40.94], [3.07, 6.8, 40.94], [3.08, 5.72, 39.46], [6.18, 5.72, 39.46], [4.63, 7.79, 37.98], [1.52, 7.79, 37.98], [3.07, 4.64, 37.98], [6.18, 6.8, 37.98], [6.18, 5.72, 36.5], [3.08, 5.72, 36.49], [1.5, 7.79, 35.03], [4.62, 7.79, 35.03], [6.12, 4.66, 35.02], [3.06, 6.8, 35.02], [2.98, 5.71, 33.55], [6.07, 5.7, 33.48], [4.59, 7.67, 32.1], [1.38, 7.65, 32.2], [2.9, 4.67, 32.04], [6.07, 6.64, 31.94], [2.87, 6.02, 30.63], [6.17, 10.7, 53.4], [1.61, 12.2, 52.61], [4.51, 12.2, 52.61], [6.17, 8.87, 52.88], [3.06, 11.13, 52.7], [3.07, 9.98, 51.3], [6.18, 9.7, 51.17], [4.64, 11.98, 49.82], [1.51, 11.98, 49.82], [3.07, 8.82, 49.84], [6.18, 10.96, 49.8], [6.18, 9.86, 48.35], [3.08, 9.86, 48.35], [1.52, 11.93, 46.87], [4.63, 11.94, 46.87], [6.18, 8.78, 46.87], [3.07, 10.95, 46.87], [3.08, 9.86, 45.38], [6.18, 9.86, 45.38], [4.63, 11.93, 43.9], [1.52, 11.94, 43.9], [3.07, 8.78, 43.9], [6.18, 10.95, 43.9], [6.18, 9.86, 42.42], [3.08, 9.86, 42.42], [1.52, 11.93, 40.94], [4.63, 11.94, 40.94], [6.18, 8.78, 40.94], [3.07, 10.95, 40.94], [3.08, 9.86, 39.46], [6.18, 9.86, 39.46], [4.63, 11.93, 37.98], [1.52, 11.94, 37.98], [3.07, 8.78, 37.98], [6.18, 10.95, 37.98], [6.18, 9.86, 36.5], [3.08, 9.86, 36.49], [1.61, 11.96, 35.04], [4.73, 11.93, 35.05], [6.16, 8.78, 35.01], [3.16, 10.97, 35.05], [3.09, 9.77, 33.66], [0.1, 9.84, 33.52], [4.91, 11.9, 32.29], [1.82, 11.82, 32.23], [3.01, 8.63, 32.22], [0.24, 10.9, 32.02], [3.63, 10.0, 31.06], [6.17, 2.42, 53.4], [1.61, 3.91, 52.61], [4.51, 3.91, 52.61], [6.17, 0.59, 52.88], [3.06, 2.85, 52.7], [3.07, 1.7, 51.3], [6.18, 1.42, 51.17], [4.64, 3.7, 49.82], [1.51, 3.69, 49.82], [3.07, 0.54, 49.84], [6.18, 2.67, 49.8], [6.18, 1.58, 48.35], [3.08, 1.58, 48.35], [1.52, 3.65, 46.87], [4.63, 3.65, 46.87], [6.18, 0.5, 46.87], [3.07, 2.66, 46.87], [3.08, 1.58, 45.38], [6.18, 1.58, 45.38], [4.63, 3.65, 43.9], [1.52, 3.65, 43.9], [3.07, 0.5, 43.9], [6.18, 2.66, 43.9], [6.18, 1.58, 42.42], [3.08, 1.58, 42.42], [1.52, 3.65, 40.94], [4.63, 3.65, 40.94], [6.18, 0.5, 40.94], [3.07, 2.66, 40.94], [3.08, 1.58, 39.46], [6.18, 1.58, 39.46], [4.63, 3.65, 37.98], [1.52, 3.65, 37.98], [3.07, 0.5, 37.98], [6.18, 2.66, 37.98], [6.18, 1.58, 36.5], [3.08, 1.58, 36.49], [1.45, 3.66, 35.03], [4.56, 3.67, 35.04], [0.06, 0.5, 35.02], [3.01, 2.67, 35.03], [3.13, 1.59, 33.54], [6.18, 1.59, 33.54], [4.46, 3.7, 32.31], [1.35, 3.72, 32.27], [3.34, 0.45, 32.13], [6.02, 2.72, 32.13], [3.31, 12.36, 30.22]], "largest_force_eV_per_A": 0.038}, "notes_on_the_results": {"warnings": ["Cu₂CdSnTe₄'s bare levels, and so the dipole, are those of its partly filled plane, and may be far from a real surface's. So may the line-up, where the crystals hardly bond.", "Cu₂O's bare levels, and so the dipole, are those of its partly filled plane, and may be far from a real surface's. So may the line-up, where the crystals hardly bond.", "In r²SCAN's narrower gaps the two crystals' bands overlap, so charge that passes between them may make the offsets too small.", "The joined cell has rearranged, moving an atom of Cu in Cu₂O by 1.7 Å, and another search could end elsewhere.", "Alone, the slab of Cu₂CdSnTe₄ has rearranged, moving an atom of Cu by 1.3 Å. Its bare levels are that slab's, and the work is measured against it.", "Alone, the slab of Cu₂O has rearranged, moving an atom of Cu by 2.0 Å. Its bare levels are that slab's, and the work is measured against it.", "The joined cell is the search's own, and wasn't started again from the lower bare film, so it may not be the lowest. A lower one would have a higher work, and could have another line-up and dipole.", "The comparison with measurements had each search's own bare slabs and joined cell, so it doesn't test a work that is found this way.", "The comparison with measurements had no search of the whole zone, and took every spin–orbit shift from r²SCAN, so it doesn't test how the edges of Cu₂CdSnTe₄ are found here."]}, "run_times": ["structure search with the learned potential PET-MAD and D3 (208 atoms): 372 s on 16 vCPUs (Intel Xeon).", "r²SCAN+rVV10 potentials and edges of a bulk crystal in our DFT code, 2 runs (6 to 8 atoms): 6 to 8 s each on 16 vCPUs (AMD EPYC).", "HSE06 band edges of a bulk crystal in our DFT code, 2 runs (6 to 8 atoms): 9 to 22 s each on 16 vCPUs (AMD EPYC, Intel Xeon).", "r²SCAN+rVV10 relaxation of a slab in our DFT code, 3 runs (64 to 208 atoms): 109 to 1,260 s each on 16 vCPUs (AMD EPYC, Intel Xeon).", "r²SCAN+rVV10 single point of a slab in our DFT code, 3 runs (64 to 208 atoms): 146 to 874 s each on 16 vCPUs (AMD EPYC, Intel Xeon).", "r²SCAN+rVV10 relaxation of the film that starts from the table's slab in our DFT code (144 atoms): 814 s on 16 vCPUs (Intel Xeon).", "r²SCAN+rVV10 single point of the film that starts from the table's slab in our DFT code (144 atoms): 184 s on 16 vCPUs (Intel Xeon).", "HSE06 band edges of Cu₂CdSnTe₄, at listed points and over the zone, in our DFT code (8 atoms): 31 s on 16 vCPUs (AMD EPYC).", "HSE06 band edges of Cu₂CdSnTe₄ over the zone, without and with spin–orbit coupling, each started from r²SCAN, in our DFT code (8 atoms): 123 s on 16 vCPUs (Intel Xeon).", "HSE06 band edges of Cu₂O, at listed points and over the zone, in our DFT code (6 atoms): 9 s on 16 vCPUs (AMD EPYC)."]}